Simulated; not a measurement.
{"property": "nucleation of a metal on a surface: a small cluster, flat against heaped", "metal": "Al", "atoms": 4, "substrate": "bare Si(100), with buckled dimers (p(2×2))", "series": ["Al clusters on bare Si(100), with buckled dimers (p(2×2)), by the number of atoms", "Clusters of 4 atoms on bare Si(100), with buckled dimers (p(2×2)), by the metal", "Clusters of 4 Al atoms, by the substrate"], "slab": "The slab was cut from the bulk crystal, with 7 atomic layers and an H-capped back. The lowest 2 layers and their H are held. Its cell has 72 atoms. The p(2×2) buckling stands in for the real face's closely related c(4×2).", "method": "Plane-wave PAW DFT, with a dipole correction, a 2×2 k-mesh shifted off Γ and 0.03 eV of Gaussian smearing, from which the energies are extrapolated to none. r²SCAN+rVV10 (cutoff 510 eV) chose the structures. PBEsol (510 eV) and rev-vdW-DF2 (510 eV) relaxed those again wherever they give a value, with no wider search. All are on r²SCAN+rVV10's lattice. HSE06+D3(BJ) (510 eV) gives single points on r²SCAN+rVV10's structures. In the DFT code each final energy had a search for lower electronic states with collinear spins, which doesn't try every magnetic order. There is no spin–orbit, zero-point or thermal term, and no vibrations were calculated. The free atom is in each method's lowest state, which needn't be the real atom's.", "search": "The learned potentials PET-MAD-S v1.6.0 and PET-OMat-S v1.0.0 (with D3) and a third one relaxed 490 random, grown and altered starts, and any that split or came within 4.3 Å of its periodic image was dropped. r²SCAN+rVV10 at 450 eV on a 1×1 k-mesh shifted off Γ began to relax 21 of their low structures, and went on with 7, of which 3 had the full settings. A potential also chose some of the relaxations' steps, but every structure here ends on DFT's own forces (at most 0.06 eV/Å, or 0.08 in the other relaxed methods). PBEsol's values for the flat cluster of 3 are from another structure, which another search had chosen, and which is 0.05 eV lower in that method. rev-vdW-DF2's values for the flat cluster of 3 are from another structure, which another search had chosen, and which is 0.05 eV lower in that method. The flat cluster was relaxed from a structure that another search had found. The heaped cluster was relaxed from a structure that another search had found. In rev-vdW-DF2 the lone adatom is a lower one, at another site or spin than the one that is printed, from a separate search for its diffusion in the same cell. The clusters had no such search, so that is left out of the agreement on the binding's sign.", "definitions": "A cluster is heaped if an atom sits on top of others, or stands over 1.2 Å above one and clearly further from the slab, so an upright one counts. Any other is called flat, and can be tilted, puckered or even three-dimensional. Either may be a saddle. One under which a bond of the slab has parted counts apart, as reacted. Reactions, alloying and defects weren't searched for. But for their difference, the energies are of the lower of flat and heaped, and a positive binding is a gain.", "known_errors": "This method missed our own marks against measurements. In r²SCAN+rVV10, dimers' binding on metals had a median error of 47% (0.09 eV; always guessing the measured median gives 34%), too strong in 6 of 14, with the right sign in 10 of 11 changes over 0.1 eV. Lone atoms' binding, nearly all on metals, had a median error of 26% (0.53 eV; always guessing the measured median gives 15%), too strong in 21 of 26, with the right sign in 48 of 62 changes over 0.1 eV. Whether the flat cluster of six is the lower gave the observed wetting in 50 of 59 pairs, and wrongly said 'wets' in 9 and 'does not wet' in 0, while guessing that metals alone are wetted gets 50. No nitride, silica or passivated face was among these. A search of twice the effort from another seed, on 25 random pairs of this sort, ended over 0.1 eV lower for 8 of 129 structures and as much higher for 1 (by at most 1.2 eV, or 11% of that one's binding against free atoms). It found 6 forms that the first hadn't, and missed 3. With a denser mesh (and a metal one layer thicker) or a wider sheet, the binding per atom of 12 clusters of four against free atoms moved by at most 0.09 eV (2%). Heaped less flat moved by at most 0.11 eV (10% of its mean size), but for one case whose new search missed the lowest heap, by 2.0 eV.", "doubts": ["Some of these results are doubtful; see the notes after them."], "energies_eV": {"heaped less flat, for the whole cluster (positive if flat is lower)": {"r²SCAN+rVV10": 1.38, "PBEsol": 1.44, "rev-vdW-DF2": 1.18, "HSE06+D3(BJ)": 1.08}, "binding per atom, against lone adatoms": {"r²SCAN+rVV10": 0.53, "PBEsol": 0.48, "rev-vdW-DF2": 0.47, "HSE06+D3(BJ)": 0.55}, "binding of the last atom, against a lone adatom": {"r²SCAN+rVV10": 0.25, "PBEsol": 0.48, "rev-vdW-DF2": 0.39}, "energy per atom over the bulk metal": {"r²SCAN+rVV10": -0.07, "PBEsol": -0.03, "rev-vdW-DF2": -0.12}, "binding per atom, against free atoms": {"r²SCAN+rVV10": 3.81, "PBEsol": 3.84, "rev-vdW-DF2": 3.46, "HSE06+D3(BJ)": 3.7}, "binding against two clusters, of 2 and 2 atoms": {"r²SCAN+rVV10": -0.47, "PBEsol": 0.29, "rev-vdW-DF2": 0.02, "HSE06+D3(BJ)": -0.46}}, "agreement_on_the_sign": {"heaped less flat, for the whole cluster (positive if flat is lower)": "all 4 methods agree", "binding per atom, against lone adatoms": "all 3 methods agree"}, "structures_in_r²SCAN+rVV10": {"surface_cell_ang": [[10.87, 0.0], [0.0, 10.87]], "flat": {"shape": "a line", "raised_atoms": 0, "distances_between_neighbours_ang": [2.79, 2.98, 2.98], "each_atom's_nearest_in_the_slab_ang": ["Si 2.51, Si 2.51, Si 2.73", "Si 2.51, Si 2.51, Si 2.73", "Si 2.52, Si 2.52", "Si 2.51, Si 2.52"], "heights_over_the_clean_slab's_highest_atom_but_H_ang": [0.94, 0.94, 1.37, 1.37], "largest_move_of_a_slab_atom_but_H_ang": 0.6, "bader_charge_e": 3.93, "atoms'_Hirshfeld_moments_muB": [0.0, 0.0, 0.2, -0.2], "moment_of_the_cell_muB": 0.0, "highest_filled_and_lowest_empty_level_on_the_mesh_from_the_vacuum_eV": [-4.21, -3.89], "binding_within_the_cluster_lifted_off_and_frozen_eV": 4.47, "binding_of_that_frozen_cluster_to_the_slab_eV": 10.77, "distance_to_its_periodic_image_ang": 6.7, "atoms_from_its_middle_ang": ["Al -0.99 0.99 -0.21", "Al 0.99 -0.99 -0.21", "Al 3.07 -3.07 0.21", "Al -3.07 3.07 0.21"], "nearest_slab_atoms_ang": ["Si 3.11 -0.53 -1.46", "Si -3.12 0.53 -1.46", "Si -0.53 3.12 -1.46", "Si 0.53 -3.11 -1.46", "Si -2.23 4.87 -1.34", "Si 2.23 -4.87 -1.34", "Si 4.87 -2.23 -1.34", "Si -4.87 2.23 -1.34", "Si -1.41 1.41 -2.88", "Si 1.41 -1.41 -2.88", "Si -3.98 3.98 -2.67", "Si 3.98 -3.98 -2.68"]}, "heaped": {"shape": "planar", "raised_atoms": 1, "distances_between_neighbours_ang": [2.49, 2.59, 2.59], "each_atom's_nearest_in_the_slab_ang": ["Si 3.36", "Si 2.59, Si 2.62, Si 2.84", "Si 2.43, Si 2.49, Si 2.61", "Si 2.46, Si 2.47"], "heights_over_the_clean_slab's_highest_atom_but_H_ang": [2.7, 0.95, 0.89, 1.41], "largest_move_of_a_slab_atom_but_H_ang": 0.6, "atoms'_Hirshfeld_moments_muB": [0.0, 0.0, 0.0, 0.0], "moment_of_the_cell_muB": 0.0, "highest_filled_and_lowest_empty_level_on_the_mesh_from_the_vacuum_eV": [-4.37, -4.09], "binding_within_the_cluster_lifted_off_and_frozen_eV": 5.07, "binding_of_that_frozen_cluster_to_the_slab_eV": 8.8, "distance_to_its_periodic_image_ang": 7.7, "atoms_from_its_middle_ang": ["Al -0.70 0.67 1.22", "Al 0.60 -0.52 -0.54", "Al 2.34 -2.44 -0.60", "Al -2.24 2.29 -0.08"], "nearest_slab_atoms_ang": ["Si 2.02 -4.58 -1.70", "Si -0.96 3.57 -1.74", "Si -3.56 1.02 -1.74", "Si 4.47 -1.83 -1.71", "Si 0.76 1.78 -1.73", "Si 2.77 -2.77 -3.15", "Si -1.75 -0.67 -1.68", "Si -0.12 0.14 -3.20", "Si -2.61 2.65 -3.16"]}}, "states_in_HSE06+D3(BJ)": {"flat": {"moment_of_the_cell_muB": 0.0, "highest_filled_and_lowest_empty_level_on_the_mesh_from_the_vacuum_eV": [-4.26, -3.74]}, "heaped": {"moment_of_the_cell_muB": 0.0, "highest_filled_and_lowest_empty_level_on_the_mesh_from_the_vacuum_eV": [-4.47, -3.86]}, "clean slab": {"band_edges_from_the_vacuum_on_a_2x2_mesh_through_Gamma_eV": [-5.52, -4.79]}, "D3's_part_of_heaped_less_flat_which_can_jump_with_coordination_eV": -0.14}, "lone_adatom": {"binding_against_the_free_atom_eV": {"r²SCAN+rVV10": 3.28, "PBEsol": 3.36, "rev-vdW-DF2": 3.0, "HSE06+D3(BJ)": 3.14}, "in_r²SCAN+rVV10": {"each_atom's_nearest_in_the_slab_ang": ["Si 2.47, Si 2.47, Si 2.78"], "heights_over_the_clean_slab's_highest_atom_but_H_ang": [1.08], "largest_move_of_a_slab_atom_but_H_ang": 0.45, "bader_charge_e": 1.1, "atoms'_Hirshfeld_moments_muB": [0.0], "moment_of_the_cell_muB": 1.0, "highest_filled_and_lowest_empty_level_on_the_mesh_from_the_vacuum_eV": [-4.85, -4.38]}}, "free_atom's_unpaired_electrons": {"r²SCAN+rVV10": 1.0, "PBEsol": 1.0, "rev-vdW-DF2": 1.0, "HSE06+D3(BJ)": 1.0}, "bulk_metal_cohesive_energy_eV": {"r²SCAN+rVV10": 3.74, "PBEsol": 3.81, "rev-vdW-DF2": 3.35}, "clean_slab_in_r²SCAN+rVV10": {"band_edges_from_the_vacuum_on_a_2x2_mesh_through_Gamma_eV": [-5.36, -4.98]}, "other_runs": "Those of the lone adatom, the clean slab and the other references are in this pair's record of two atoms, and each smaller cluster's in its own.", "notes_on_the_results": {"doubts": ["The program questioned the state or energy of the lone adatom in HSE06+D3(BJ) (dispersion_reference_change) and the clean slab in HSE06+D3(BJ) (dispersion_reference_change)."]}, "run_times": ["relaxations with a learned potential, and not DFT, 5 runs (76 atoms): 1 to 17 s each on one shared H100.", "search for a cluster's structures on the learned potential PET-MAD-S v1.6.0 (76 atoms): 395 s on 8 vCPUs (AMD EPYC).", "search for a cluster's structures on the learned potential PET-OMat-S v1.0.0 (76 atoms): 423 s on 8 vCPUs (AMD EPYC).", "r²SCAN+rVV10 points of a first look at a cluster, in the DFT code, 13 runs (76 atoms): 57 to 181 s each on 8 vCPUs (AMD EPYC, AMD EPYC 9755, Intel Xeon).", "r²SCAN+rVV10 points of a first look at a cluster (first steps chosen on PET-MAD-S v1.6.0, corrected to them), in the DFT code, 4 runs (76 atoms): 105 to 233 s each on 8 vCPUs (AMD EPYC, Intel Xeon).", "r²SCAN+rVV10 points of a first look at a cluster (first steps chosen on PET-OMat-S v1.0.0, corrected to them), in the DFT code, 4 runs (76 atoms): 95 to 237 s each on 8 vCPUs (AMD EPYC, AMD EPYC 9755, Intel Xeon).", "r²SCAN+rVV10 points that relax a cluster (first steps chosen on PET-MAD-S v1.6.0, corrected to them), in the DFT code (76 atoms): 113 s on 8 vCPUs (AMD EPYC).", "r²SCAN+rVV10 points that relax a cluster, in the DFT code, 3 runs (76 atoms): 20 to 42 s each on 8 vCPUs (AMD EPYC, AMD EPYC 9755, Intel Xeon).", "r²SCAN+rVV10 points that relax a cluster (first steps chosen on PET-OMat-S v1.0.0, corrected to them), in the DFT code, 2 runs (76 atoms): 210 to 244 s each on 8 vCPUs (AMD EPYC 9755, Intel Xeon).", "r²SCAN+rVV10 points that relax a cluster, with the search for lower states (first steps chosen on PET-MAD-S v1.6.0, corrected to them), in the DFT code (76 atoms): 188 s on 16 vCPUs (AMD EPYC).", "r²SCAN+rVV10 points that relax a cluster, with the search for lower states, in the DFT code, 2 runs (76 atoms): 137 to 252 s each on 16 vCPUs (AMD EPYC, Intel Xeon).", "PBEsol points that relax a cluster, with the search for lower states (first steps chosen on PET-MAD-S v1.6.0, corrected to them), in the DFT code (76 atoms): 97 s on 16 vCPUs (AMD EPYC).", "rev-vdW-DF2 points that relax a cluster, with the search for lower states (first steps chosen on PET-MAD-S v1.6.0, corrected to them), in the DFT code (76 atoms): 277 s on 16 vCPUs (Intel Xeon).", "HSE06+D3(BJ) single point of a cluster on its slab, with the search for lower states, in the DFT code, 2 runs (76 atoms): 547 to 987 s each on 32 vCPUs (Intel Xeon).", "r²SCAN+rVV10 single points of a cluster lifted off its slab, with the search for lower states, in the DFT code, 2 runs (4 atoms): 259 to 338 s each on 8 vCPUs (AMD EPYC 9755).", "PBEsol points that relax a cluster, with the search for lower states, in the DFT code (76 atoms): 83 s on 16 vCPUs (Intel Xeon).", "rev-vdW-DF2 points that relax a cluster, with the search for lower states, in the DFT code (76 atoms): 271 s on 16 vCPUs (Intel Xeon).", "r²SCAN+rVV10 points that relax a cluster, with the search for lower states, in the DFT code, 2 runs (76 atoms): 14 s each on one H100.", "PBEsol points that relax a cluster, with the search for lower states, in the DFT code, 2 runs (76 atoms): 15 to 20 s each on one H100.", "rev-vdW-DF2 points that relax a cluster, with the search for lower states, in the DFT code, 2 runs (76 atoms): 15 to 23 s each on one H100.", "HSE06+D3(BJ) single point of a cluster on its slab, with the search for lower states, in the DFT code, 2 runs (76 atoms): 34 to 49 s each on one H100.", "r²SCAN+rVV10 single points of a cluster lifted off its slab, with the search for lower states, in the DFT code, 2 runs (4 atoms): 19 to 29 s each on one H100."]}